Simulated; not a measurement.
{"formula": "SrAlSi", "space_group": "P6_3/mmc", "property": "orbital make-up of the electronic states", "method": {"name": "r²SCAN, with Löwdin's projections of the states", "program": "our DFT code", "known_error": "In our tests on 61 crystals, our DFT code and VASP agreed within 0.05 eV on a centre and 1 point on a share nine times in ten, but another choice of orbitals often changes a share by 10 to 60% of itself, and typically moves a centre by 0.1 eV, or by 0.3 for an early metal's d and 0.7 for a metal's p."}, "notes": ["Our DFT code projects the states on free atoms' orbitals, made orthogonal by Löwdin's method, and our own script averages over energy, so counts and shares are approximate.", "A shell's centre is the mean energy of the middle 80% of its filled states, over all its element's atoms, and its marks are the means around their 10% and 90% points. Its count includes its share of the bonds, so a formally empty shell has one too.", "Energies are from the Fermi level, and states are counted down to −17 eV. A shell may have gaps between its marks, so its centre is a mean and needn't be a level. Weight in a distant band can pull a mark far out, and the centre too.", "Densities of states are of both spins, and are converged to about 5%, except beside narrow peaks and in dips. Those at the Fermi level are averaged over about 0.1 eV, so beside a steep edge they take in its tail.", "The rest of the states lies in shells that aren't named, such as most elements' outer s, or in no orbital, as between the atoms. Most metals' empty p shells aren't projected on, so their neighbours' counts and shares take in part of that weight.", "The empty d shell of Sr is projected on for the shares, and not for the counts.", "The d shell of Sr is wide enough to take in part of the neighbours' states, so its weight at the Fermi level can be too high."], "structure": {"cell": {"a": 4.253, "c": 28.65}, "sites": [["Sr", "2a", 0, 0, 0], ["Sr", "4e", 0, 0, 0.1669], ["Al", "2c", "1/3", "2/3", 0.25], ["Al", "4f", "1/3", "2/3", 0.0858], ["Si", "2d", "1/3", "2/3", 0.75], ["Si", "4f", "1/3", "2/3", 0.5811]], "relaxed_in": "r²SCAN", "starting_structure": "a guess, made by putting other elements into another crystal's structure, and relaxing or resizing it with learned potentials"}, "values": {"filled_shells": {"Al 3p": {"electrons_per_atom": 2.5, "centre_eV": -3.18, "lower_mark_eV": -8.5, "upper_mark_eV": -0.5}, "Si 3p": {"electrons_per_atom": 3.5, "centre_eV": -2.97, "lower_mark_eV": -5.7, "upper_mark_eV": -1.5}}, "states_at_the_fermi_level_per_eV_per_atom": 0.4, "mean_states_per_eV_per_atom_in_ranges_from_the_fermi_level": {"−1.5 to 0 eV": 0.24, "−0.3 to 0 eV": 0.39, "0 to 0.3 eV": 0.41, "0 to 1.5 eV": 0.42}, "shares_at_the_fermi_level_percent": {"Sr 4d": 52, "Al 3p": 23, "Si 3p": 14, "the rest": 11}, "states_at_the_fermi_level_per_eV_per_atom_of_its_element": {"Sr 4d": 0.63, "Al 3p": 0.28, "Si 3p": 0.17}}, "ground_state": {"method": "r²SCAN", "program": "our DFT code", "energy_above_hull_meV_per_atom": 0, "magnetic_order": "none"}, "notes_on_the_results": {"notes": ["Within 1.5 eV of the Fermi level the density of states, per eV and atom and averaged over about 0.1 eV, is highest (0.58) at +1.45 eV. Within 1.5 eV of the Fermi level it is lowest (0.059) at −1.25 eV."]}, "run_times": {"this_property": ["Our DFT code, r²SCAN single point with density of states, 2 runs (18 atoms, 300 k-points, 972-point k-mesh for the density of states): 22 to 44 s each on 16 vCPUs.", "Of these, the runs added for the analysis of the shells (methods run: r²SCAN) used 5.9 vCPU-minutes.", "Of these, the runs added for the analysis of the Fermi level (methods run: r²SCAN) used 12 vCPU-minutes.", "A calculation may also rest on runs that weren't added for it."]}}